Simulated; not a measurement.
{"formula": "BaNi3Ag2", "space_group": "P6/mmm", "property": "orbital make-up of the electronic states", "method": {"name": "r²SCAN, with Löwdin's projections of the states", "program": "our DFT code", "known_error": "In our tests on 61 crystals, our DFT code and VASP agreed within 0.05 eV on a centre and 1 point on a share nine times in ten, but another choice of orbitals often changes a share by 10 to 60% of itself, and typically moves a centre by 0.1 eV, or by 0.3 for an early metal's d and 0.7 for a metal's p."}, "notes": ["Our DFT code projects the states on free atoms' orbitals, made orthogonal by Löwdin's method, and our own script averages over energy, so counts and shares are approximate.", "A shell's centre is the mean energy of the middle 80% of its filled states, over all its element's atoms, and its marks are the means around their 10% and 90% points. Its count includes its share of the bonds, so a formally empty shell has one too.", "Energies are from the Fermi level, and states are counted down to −12 eV, or −17 for Ba 5p. A shell may have gaps between its marks, so its centre is a mean and needn't be a level. Weight in a distant band can pull a mark far out, and the centre too.", "Densities of states are of both spins, and are converged to about 5%, except beside narrow peaks and in dips. Those at the Fermi level are averaged over about 0.1 eV, so beside a steep edge they take in its tail.", "The rest of the states lies in shells that aren't named, such as most elements' outer s, or in no orbital, as between the atoms. Most metals' empty p shells aren't projected on, so their neighbours' counts and shares take in part of that weight.", "The empty d shell of Ba is projected on for the shares, and not for the counts.", "The d shell of Ba is wide enough to take in part of the neighbours' states, so its weight at the Fermi level can be too high.", "These states are calculated without spin–orbit coupling, which would split Ba 5p."], "caution": "The crystal's structure or ground state is in some doubt; see the notes after the results.", "values": {"filled_shells": {"Ba 5p": {"electrons_per_atom": 6.0, "centre_eV": -13.31, "lower_mark_eV": -13.4, "upper_mark_eV": -12.0}, "Ni 3d": {"electrons_per_atom": 9.0, "centre_eV": -1.23, "lower_mark_eV": -2.3, "upper_mark_eV": -0.5}, "Ag 4d": {"electrons_per_atom": 9.8, "centre_eV": -5.22, "lower_mark_eV": -5.8, "upper_mark_eV": -3.9}}, "states_at_the_fermi_level_per_eV_per_atom": 0.86, "mean_states_per_eV_per_atom_in_ranges_from_the_fermi_level": {"−1.5 to 0 eV": 2.28, "−0.3 to 0 eV": 0.89, "0 to 0.3 eV": 0.63, "0 to 1.5 eV": 0.46}, "shares_at_the_fermi_level_percent": {"Ni 3d": 82, "Ag 4d": 4, "Ba 5d": 3, "the rest": 12}, "states_at_the_fermi_level_per_eV_per_atom_of_its_element": {"Ba 5d": 0.14, "Ni 3d": 1.4, "Ag 4d": 0.099}}, "structure": {"cell": {"a": 5.411, "c": 4.217}, "sites": [["Ba", "1a", 0, 0, 0], ["Ni", "3g", 0.5, 0, 0.5], ["Ag", "2c", "1/3", "2/3", 0]], "relaxed_in": "r²SCAN", "starting_structure": "a guess, made by putting other elements into a known structure and scaling its cell"}, "ground_state": {"method": "r²SCAN", "program": "our DFT code", "energy_above_hull_meV_per_atom": 302, "magnetic_order": "ferromagnetic", "kind_of_order_is_decided_in_this_method": false}, "notes_on_the_results": {"notes": ["Within 1.5 eV of the Fermi level the density of states, per eV and atom and averaged over about 0.1 eV, is highest (3.68) at −1.05 eV. It stays above half of that from −1.88 to −0.58 eV, which reaches beyond those 1.5 eV. Within 1.5 eV of the Fermi level it is lowest (0.34) at +0.65 eV.", "The remaining notes are on the crystal's structure and ground state.", "The magnetic order is undecided, since the lowest states are too close to rank with confidence. DFT often gives a metal weak moments that the real one lacks, so this one's may not be real."]}, "run_times": {"this_property": ["Our DFT code, r²SCAN single point with density of states, 4 runs (6 atoms, 3,136-point k-mesh for the density of states, spin-polarised): from 26 s (576 k-points) to 36 s (1,872 k-points) on 16 vCPUs (AMD EPYC), summing to 2.1 min.", "Of these, the runs added for the analysis of the shells (methods run: r²SCAN) used 17 vCPU-minutes.", "Of these, the runs added for the analysis of the Fermi level (methods run: r²SCAN) used 17 vCPU-minutes.", "A calculation may also rest on runs that weren't added for it."]}}